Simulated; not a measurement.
{"material": "Cmcm ZrSi₂(010) on R-3m BaGeF₆(10-10)", "family": "metals on semiconductors and insulators", "design": {"substrate": "BaGeF6", "film": "ZrSi2", "fit": 1}, "method": "One abrupt interface between two stoichiometric slabs in vacuum, at 0 K, with the film strained to the substrate. Indices are on the axes of each space group's standard setting. Each crystal was relaxed beforehand in r²SCAN+rVV10 in VASP. The learned potential PET-MAD ranked its faces and endings, and with D3 chose the arrangement, and but for magnetic metals and some other magnets set the film's thinning and inner displacements and each slab's far face, which DFT holds as they are. r²SCAN+rVV10 in our DFT code (PAW, 480 eV, dipole correction) relaxed up to 6 Å on each side of the interface, and the same atoms of each slab alone, for up to three pairs of endings. The values are those of the pair with the highest work of separation less the cost of its two cuts, which is the potential's less what the bare slabs gain in DFT. That pair's bare film is then compared, by its shape, with a table, made once beforehand, of the substrates that this library's calculations relaxed for the same cut of its face. Here the most like of them lies clearly above the lowest in a cell that tiles this one, of those with no more paired anions. So the film is also started from that lowest slab, strained to fit, and relaxed and run in the same way as the search's. It ends 0.34 J/m² lower, so the work of separation, the film's bare levels and the dipole are that film's. Band edges are those of the unstrained bulk crystals in HSE06, plus any spin–orbit shift, lined up by the atoms' potentials in each slab's middle, and followed to the interface along any field there. The spin–orbit shifts of BaGeF₆ are from r²SCAN in VASP.", "check_against_measurements": {"summary": "The barriers were compared with published measurements on 249 pairs, whatever face was measured and with a pair's two barriers related by its measured gap, and were 0.45 eV off for electrons and 0.53 for holes (root mean square), with the largest misses on wide gaps. Their differences between two substrates under one metal beat predicting none, though for electrons only narrowly without the gaps of over 5 eV, but those between two metals on one substrate didn't: they were 0.44 eV off against 0.38, though 70% of those measured at 0.2 eV or more had the right sign. The works were compared with those of 62 pairs, mostly from liquid drops on ceramics or glass and then raised by 28% (the median by which the solid metals' calculated surface energies exceed their liquids' measured surface tensions), and were 0.76 J/m² too high on average, most of all on nitrides, SiC and diamond, and their differences were worse than predicting none (1.04 against 0.54 J/m²). The dipole is unchecked. Where two metals' barriers were calculated to differ by 0.65 eV or more, the measured difference was typically a third of that, so a ranking of metals is the calculation's, and may not hold in real contacts. The 25 electron barriers that were calculated at 0.6 eV or less, with 1.5 eV or more for holes, were 0.5 eV too low on average. About a fifth of the library was added after this comparison: most of its magnets, ordered alloys and semimetals, every crystal of over 24 atoms, and those with Pr, Nd or a noble gas. Eleven electron barriers with those metals, seven of them Cr's, were then 0.77 eV off, or 0.43 without Cr on BN, which was 2.2 eV too low. Three more were stopped unfinished.", "properties": {"electron barrier": {"bar": "missed, with an error in a change of substrate of 0.63 eV, against a bar of 0.40 and 1.31 for predicting no change", "least_change_taken_as_resolved": "0.65 eV"}, "hole barrier": {"bar": "missed, with an error in a change of substrate of 0.80 eV, against a bar of 0.40 and 1.71 for predicting no change", "least_change_taken_as_resolved": "0.8 eV"}}, "failed": {"a barrier's change between two metals on one substrate": "an error of 0.44 eV, against a bar of 0.40 and 0.38 for predicting no change", "work of separation": "an error in a change of 1.04 J/m², against a bar of 0.45 and 0.54 for predicting no change"}}, "known_limit": "Against measurements of liquid metals on crystals with a gap, this method's works of separation did worse than predicting no change. They are those of ideal, clean faces, and can be many times the measured ones, above all on diamond, SiC and nitrides.", "warnings": ["Nothing tests how far the two crystals would react in time, or whether this interface could be grown. Other faces, endings or oxygen contents can give very different values."], "caution": "Some of these results are doubtful; see the notes after them.", "substrate": {"formula": "BaGeF6", "space_group": "R-3m", "lattice_lengths_A": [7.271, 7.271, 7.058], "face": "(10-10)", "cells_in_the_ending": 1, "outer_planes_before_relaxing": "F, F₂ at 0.7 Å, BaGe at 1.4 Å, F₃ at 2.1 Å (the cut goes through a plane of F₃, and leaves it partly filled, with F)", "on_the_relaxed_bare_face": "each element's outermost atom lies at a depth of 0.0 Å for F, 1.3 Å for Ge and 1.5 Å for Ba", "hse06_gap_eV": 8.56, "r2scan_rvv10_gap_without_spin_orbit_coupling_eV": 7.0, "spin_orbit_coupling_included": true, "bare_ionisation_energy_eV": 10.78, "bare_electron_affinity_eV": 2.23}, "film": {"formula": "ZrSi2", "space_group": "Cmcm", "lattice_lengths_A": [3.682, 14.811, 3.664], "face": "(010)", "cells_in_the_ending": 1, "outer_planes_before_relaxing": "Zr, Si at 0.8 Å, Si at 2.3 Å", "on_the_relaxed_bare_face": "each element's outermost atom lies at a depth of 0.0 Å for Si and 0.9 Å for Zr", "note": "The lattice lengths are the unstrained crystal's, and the bare levels the strained film's.", "bare_work_function_eV": 4.69}, "fit": "4 cells of ZrSi₂(010) on 1 of BaGeF₆(10-10), with [001] along [0001], in 51.3 Å² and 120 atoms; the film is strained by −1.3% and −3.7% in the plane and +2.2% along its normal", "values": {"electron_barrier_eV": 1.17, "hole_barrier_eV": 7.39, "work_of_separation_J_per_m2": 0.56, "shortest_distance_across_A": 2.51, "interface_dipole_eV": 1.29}, "standard_errors": {}, "definitions": {"electron_barrier_eV": "The substrate's conduction edge less the Fermi level.", "hole_barrier_eV": "The Fermi level less the substrate's valence edge.", "work_of_separation_J_per_m2": "The energy to part the interface into two relaxed slabs, with the film still strained.", "shortest_distance_across_A": "The shortest distance between an atom of the substrate and one of the film.", "interface_dipole_eV": "How far joining raises the film's levels against the substrate's, from where a common vacuum level puts them."}, "search": ["the learned potential PET-MAD, with D3's dispersion, relaxed 30 placings of 3 pairs of endings, and has a work of separation of 0.94 J/m² for this one, against its own bare slabs", "BaGeF₆ ends, before relaxing and in one cell of its face, in F, F₂ at 0.7 Å, BaGe at 1.4 Å, F₃ at 2.1 Å (the cut goes through a plane of F₃, and leaves it partly filled, with F)", "ZrSi₂ ends, before relaxing and in one cell of its face, in Zr, Si at 0.8 Å, Si at 2.3 Å"], "other_endings": ["with ZrSi₂ ending in Si, Zr at 0.8 Å, Si₂ at 2.9 Å, the search's own cells rank 0.50 J/m² behind in the same DFT, and that pair was taken no further", "with ZrSi₂ ending in Si₂, Zr at 2.1 Å, Si at 2.9 Å, the search's own cells rank 0.66 J/m² behind in the same DFT, and that pair was taken no further"], "bonding": "shortest distance across 2.51 Å (Zr–F, the film's atom first); contacts within 1.17 times their covalent radii and 0.7 Å of both atoms' shortest: Zr–F 3.9 per nm² at 2.51–2.52 Å", "structure": {"cell_A": [[7.058, 0.0, 0.0], [0.0, 7.271, 0.0], [0.0, 0.0, 48.0]], "symbols": "F F F Ba Ge F F F F F F Ba Ge F F F F F F Ba Ge F F F F F F Ba Ge F F F F F F Ba Ge F F F F F F Ba Ge F F F F F F Ba Ge F F F F F F Ba Ge F F F F F F Ba Ge F F F Si Si Zr Si Si Zr Si Si Zr Si Si Zr Si Si Zr Si Si Zr Si Si Zr Si Si Zr Si Si Zr Si Si Zr Si Si Zr Si Si Zr Si Si Zr Si Si Zr Si Si Zr Si Si Zr", "substrate_atoms": 72, "positions_from_the_learned_potential_A": [[4.66, 7.27, 6.83], [6.94, 1.23, 7.51], [6.95, 6.05, 7.5], [2.26, 0.0, 8.37], [5.84, 0.0, 8.17], [0.05, 3.64, 8.97], [4.77, 5.99, 8.94], [4.76, 1.27, 8.95], [2.27, 4.87, 9.53], [2.27, 2.41, 9.53], [6.87, 0.0, 9.69], [4.77, 3.64, 10.36], [1.19, 3.64, 10.32], [2.44, 0.0, 11.06], [0.18, 2.38, 11.12], [0.18, 4.9, 11.12], [4.59, 1.24, 11.76], [4.6, 6.03, 11.76], [2.34, 3.64, 11.71], [7.04, 0.0, 12.45], [3.52, 7.27, 12.5], [4.8, 3.64, 13.14], [2.45, 6.02, 13.22], [2.45, 1.25, 13.22], [6.96, 4.89, 13.87], [6.96, 2.38, 13.87], [4.61, 0.0, 13.94], [2.35, 3.64, 14.59], [5.88, 3.64, 14.59], [0.1, 0.0, 15.24], [4.8, 2.38, 15.32], [4.8, 4.89, 15.32], [2.26, 1.25, 15.97], [2.26, 6.02, 15.97], [6.96, 3.64, 16.04], [4.71, 0.0, 16.69], [1.18, 0.0, 16.69], [2.45, 3.64, 17.34], [0.1, 6.02, 17.42], [0.1, 1.25, 17.42], [4.61, 4.89, 18.07], [4.61, 2.38, 18.07], [2.26, 0.0, 18.14], [0.0, 3.64, 18.79], [3.53, 3.64, 18.79], [4.8, 0.0, 19.44], [2.45, 2.38, 19.51], [2.45, 4.89, 19.51], [6.96, 1.25, 20.17], [6.96, 6.02, 20.17], [4.61, 3.64, 20.24], [2.36, 0.0, 20.75], [5.89, 7.27, 20.86], [0.08, 3.64, 21.76], [4.83, 6.04, 21.66], [4.83, 1.23, 21.66], [2.23, 4.91, 22.36], [2.23, 2.36, 22.35], [7.0, 7.27, 22.32], [4.68, 3.64, 22.87], [1.23, 3.64, 23.14], [2.52, 7.27, 23.88], [0.16, 2.41, 23.95], [0.16, 4.87, 23.95], [4.65, 1.3, 24.53], [4.65, 5.97, 24.53], [2.39, 3.63, 24.49], [0.11, 0.0, 24.93], [3.64, 7.27, 25.25], [2.58, 6.03, 26.15], [2.58, 1.23, 26.15], [4.97, 7.27, 26.58], [2.03, 3.62, 41.17], [3.8, 5.45, 41.16], [3.8, 3.62, 38.95], [2.04, 5.44, 38.18], [3.8, 1.81, 36.61], [2.04, 3.63, 35.77], [2.04, 1.81, 33.61], [3.8, 3.63, 33.6], [3.8, 5.43, 31.46], [2.05, 3.63, 30.4], [3.83, 3.62, 28.7], [2.07, 1.76, 28.36], [2.03, 7.26, 41.17], [3.8, 1.81, 41.16], [3.8, 7.26, 38.95], [2.04, 1.81, 38.18], [3.8, 5.45, 36.61], [2.04, 7.26, 35.77], [2.04, 5.44, 33.61], [3.8, 7.26, 33.6], [3.8, 1.83, 31.46], [1.98, 7.26, 30.68], [3.77, 7.26, 29.25], [2.07, 5.49, 28.36], [5.56, 3.62, 41.17], [0.27, 5.45, 41.16], [0.27, 3.62, 38.95], [5.56, 5.44, 38.18], [0.27, 1.81, 36.61], [5.57, 3.63, 35.77], [5.57, 1.81, 33.61], [0.27, 3.63, 33.6], [0.27, 5.39, 31.46], [5.55, 3.63, 30.43], [0.26, 3.62, 28.73], [5.55, 1.73, 28.45], [5.56, 7.26, 41.17], [0.27, 1.81, 41.16], [0.27, 7.26, 38.95], [5.56, 1.81, 38.18], [0.27, 5.45, 36.61], [5.57, 7.26, 35.77], [5.57, 5.44, 33.61], [0.27, 7.26, 33.6], [0.27, 1.86, 31.46], [5.62, 7.26, 30.67], [0.3, 7.26, 28.94], [5.55, 5.52, 28.45]], "relaxed_positions_A": [[4.66, 7.27, 6.83], [6.94, 1.23, 7.51], [6.95, 6.05, 7.5], [2.26, 0.0, 8.37], [5.84, 0.0, 8.17], [0.05, 3.64, 8.97], [4.77, 5.99, 8.94], [4.76, 1.27, 8.95], [2.27, 4.87, 9.53], [2.27, 2.41, 9.53], [6.87, 0.0, 9.69], [4.77, 3.64, 10.36], [1.19, 3.64, 10.32], [2.44, 0.0, 11.06], [0.18, 2.38, 11.12], [0.18, 4.9, 11.12], [4.59, 1.24, 11.76], [4.6, 6.03, 11.76], [2.34, 3.64, 11.71], [7.04, 0.0, 12.45], [3.52, 7.27, 12.5], [4.8, 3.64, 13.14], [2.45, 6.02, 13.22], [2.45, 1.25, 13.22], [6.96, 4.89, 13.87], [6.96, 2.38, 13.87], [4.61, 0.0, 13.94], [2.35, 3.64, 14.59], [5.88, 3.64, 14.59], [0.1, 0.0, 15.24], [4.8, 2.38, 15.32], [4.8, 4.89, 15.32], [2.26, 1.25, 15.97], [2.26, 6.02, 15.97], [6.96, 3.64, 16.04], [4.71, 0.0, 16.69], [1.18, 0.0, 16.69], [2.45, 3.64, 17.34], [0.1, 6.02, 17.42], [0.1, 1.25, 17.42], [4.61, 4.89, 18.07], [4.61, 2.38, 18.07], [2.26, 0.0, 18.14], [0.0, 3.64, 18.79], [3.53, 3.64, 18.79], [4.8, 0.0, 19.44], [2.45, 2.38, 19.51], [2.45, 4.89, 19.51], [6.96, 1.25, 20.17], [6.96, 6.02, 20.17], [4.61, 3.64, 20.24], [2.37, 0.0, 20.9], [5.89, 7.27, 20.88], [0.14, 3.64, 21.61], [4.82, 6.02, 21.62], [4.82, 1.25, 21.62], [2.29, 4.9, 22.24], [2.29, 2.37, 22.24], [6.98, 7.27, 22.32], [4.77, 3.64, 23.02], [1.26, 3.64, 23.03], [2.51, 7.27, 23.8], [0.19, 2.38, 23.76], [0.19, 4.89, 23.76], [4.65, 1.28, 24.41], [4.66, 6.0, 24.43], [2.41, 3.64, 24.38], [0.14, 0.0, 25.06], [3.64, 7.27, 25.19], [2.61, 6.03, 26.02], [2.6, 1.24, 26.02], [4.94, 7.29, 26.49], [1.87, 3.61, 41.23], [3.64, 5.44, 41.22], [3.64, 3.62, 39.01], [1.88, 5.43, 38.24], [3.64, 1.8, 36.67], [1.88, 3.62, 35.83], [1.88, 1.8, 33.67], [3.64, 3.62, 33.66], [3.64, 5.37, 31.47], [1.63, 3.62, 30.4], [3.64, 3.62, 29.24], [1.84, 1.87, 28.33], [1.87, 7.25, 41.23], [3.64, 1.8, 41.22], [3.64, 7.25, 39.01], [1.88, 1.8, 38.24], [3.64, 5.44, 36.67], [1.88, 7.26, 35.83], [1.88, 5.44, 33.67], [3.64, 7.25, 33.66], [3.64, 1.87, 31.47], [1.92, 7.25, 30.64], [3.63, 7.25, 29.04], [1.84, 5.37, 28.33], [5.4, 3.61, 41.23], [0.11, 5.44, 41.22], [0.11, 3.62, 39.01], [5.4, 5.43, 38.24], [0.11, 1.8, 36.67], [5.41, 3.62, 35.83], [5.41, 1.8, 33.67], [0.11, 3.62, 33.66], [0.11, 5.49, 31.51], [5.62, 3.62, 30.46], [0.07, 3.62, 27.18], [5.48, 1.88, 28.41], [5.4, 7.25, 41.23], [0.11, 1.8, 41.22], [0.11, 7.25, 39.01], [5.4, 1.8, 38.24], [0.11, 5.44, 36.67], [5.41, 7.26, 35.83], [5.41, 5.44, 33.67], [0.11, 7.25, 33.66], [0.11, 1.75, 31.51], [5.37, 7.25, 30.63], [0.14, 7.26, 29.12], [5.48, 5.35, 28.42]], "largest_force_eV_per_A": 0.077}, "notes_on_the_results": {"warnings": ["BaGeF₆'s bare levels, and so the dipole, are those of its partly filled plane, and may be far from a real surface's. So may the line-up, where the crystals hardly bond.", "The joined cell has rearranged, moving an atom of Si in ZrSi₂ by 1.9 Å, and another search could end elsewhere.", "Alone, the slab of ZrSi₂ has rearranged, moving an atom of Si by 1.7 Å. Its bare levels are that slab's, and the work is measured against it.", "The joined cell is the search's own, and wasn't started again from the lower bare film, so it may not be the lowest. A lower one would have a higher work, and could have another line-up and dipole.", "The comparison with measurements had each search's own bare slabs and joined cell, so it doesn't test a work that is found this way."]}, "run_times": ["structure search with the learned potential PET-MAD and D3 (120 atoms): 495 s on 16 vCPUs (AMD EPYC).", "r²SCAN+rVV10 potentials and edges of a bulk crystal in our DFT code (8 atoms): 5 s on 16 vCPUs (AMD EPYC).", "HSE06 band edges of a bulk crystal in our DFT code (8 atoms): 10 s on 16 vCPUs (Intel Xeon).", "r²SCAN+rVV10 relaxation of a slab in our DFT code, 7 runs (48 to 120 atoms): 56 to 590 s each on 16 vCPUs (AMD EPYC, Intel Xeon).", "r²SCAN+rVV10 single point of a slab in our DFT code, 7 runs (48 to 120 atoms): 39 to 374 s each on 16 vCPUs (AMD EPYC, Intel Xeon).", "r²SCAN+rVV10 relaxation of the film that starts from the table's slab in our DFT code (48 atoms): 60 s on 16 vCPUs (Intel Xeon).", "r²SCAN+rVV10 single point of the film that starts from the table's slab in our DFT code (48 atoms): 47 s on 16 vCPUs (Intel Xeon).", "HSE06 band edges of BaGeF₆, at listed points and over the zone, in our DFT code (8 atoms): 11 s on 16 vCPUs (Intel Xeon)."]}